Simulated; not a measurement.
{"formula": "ScPd2Al4", "space_group": "Pnma", "property": "plasma frequency and Fermi velocity", "method": {"name": "r²SCAN", "program": "The DFT code and BoltzTraP2 26.3.1", "known_error": "In our tests on 28 metals, its plasma frequencies missed the measured ones by 13% in the median and were mostly too high, most of all in the magnets Fe and FeSn, at 1.7 and 2.6 times the measured."}, "notes": ["BoltzTraP2 interpolated the bands from 1440 irreducible k-points. The sums over the Fermi surface are at 300 K, without spin–orbit coupling. The plasma frequency is Drude's, unscreened. All electrons are taken to have one mean free path λ, which isn't calculated. Correlations that make electrons heavier are left out."], "structure": {"cell": {"a": 16.821, "b": 4.208, "c": 6.552}, "sites": [["Sc", "4c", 0.1414, 0.25, 0.0219], ["Pd", "4c", 0.2154, 0.25, 0.538], ["Pd", "4c", 0.4608, 0.25, 0.743], ["Al", "4c", 0.0681, 0.25, 0.486], ["Al", "4c", 0.3069, 0.25, 0.2398], ["Al", "4c", 0.3133, 0.25, 0.8289], ["Al", "4c", 0.4653, 0.25, 0.3533]], "relaxed_in": "r²SCAN", "starting_structure": "a guess, made by putting other elements into a known structure and scaling its cell"}, "values": {"plasma_frequency_eV": 4.27, "rms_fermi_velocity_1e5_m_per_s": 5.41, "resistivity_times_mean_free_path_1e-16_ohm_m2": 15.2, "lowest_plasma_frequency_eV": 2.24, "highest_plasma_frequency_eV": 6.12, "resistivity_times_mean_free_path_along_best_axis_1e-16_ohm_m2": 7.74, "resistivity_times_mean_free_path_along_worst_axis_1e-16_ohm_m2": 47.4}, "ground_state": {"method": "r²SCAN", "program": "dft", "energy_above_hull_meV_per_atom": 45, "magnetic_order": "none"}, "notes_on_the_results": {"notes": ["The plasma frequency is 6.12 eV along b, 3.51 along c and 2.24 along a, with a root mean square of 4.27. On their own k-mesh, these sums have 0.40 states per eV and atom at the Fermi level.", "The resistivity times λ is 7.74 × 10⁻¹⁶ Ω m² along b, 21.2 along c and 47.4 along a, with a harmonic mean of 15.2."]}, "run_times": {"this_property": ["r²SCAN single point with band energies, 11 runs (28 atoms, 100 k-points): from 29 s (bands at 42 k-points) to 2.0 min (bands at 320 k-points) on 16 vCPUs, summing to 12 min.", "BoltzTraP2, band interpolation and Boltzmann transport, 5 runs (28 atoms, 14 bands): from 4 s (42 irreducible k-points) to 15 s (1,440 irreducible k-points) on 4 vCPUs (AMD EPYC), summing to 36 s.", "Together these used 3.2 vCPU-hours."]}}